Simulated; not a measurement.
{"material": "Fm-3m PbSe(110) on P6₃/m Ba₄Ta₂O₉(0001)", "family": "junctions of semiconductors and insulators", "design": {"substrate": "Ba4Ta2O9", "film": "PbSe", "fit": 1}, "method": "One abrupt interface between two stoichiometric slabs in vacuum, at 0 K, with the film strained to the substrate. Indices are on the axes of each space group's standard setting. Each crystal was relaxed beforehand in r²SCAN+rVV10 in VASP. The learned potential PET-MAD ranked its faces and endings, and with D3 chose the arrangement, and but for magnetic metals and some other magnets set the film's thinning and inner displacements and each slab's far face, which DFT holds as they are. r²SCAN+rVV10 in our DFT code (PAW, 480 eV, dipole correction) relaxed up to 6 Å on each side of the interface, and the same atoms of each slab alone, for up to three pairs of endings. The values are those of the pair with the highest work of separation less the cost of its two cuts, which is the potential's less what the bare slabs gain in DFT. Band edges are those of the unstrained bulk crystals in HSE06, plus any spin–orbit shift, lined up by the atoms' potentials in each slab's middle, and followed to the interface along any field there. The spin–orbit shifts of PbSe are HSE06's own, on that build. They're how far the whole zone's edges move, against the mean potential, when the coupling is turned on. The spin–orbit shifts of Ba₄Ta₂O₉ are from r²SCAN in VASP. For Ba₄Ta₂O₉, VASP's first run ended with a residual of over 0.02 in its density, so the shifts are a second's, which left the kinetic energy's density unmixed.", "check_against_measurements": {"summary": "The valence offsets were compared with published measurements on 103 pairs, whatever face was measured, and the conduction offsets on 40, many of them derived from measured gaps. They were 0.91 and 0.93 eV off (root mean square). Half of the valence offsets were within 0.38 eV, but 19 missed by over 1 eV, and the worst by 3.9 eV. Sorted afterwards, those with a face that is said to be made neutral by a partly filled plane, or with a warning of a field, did no better than predicting no change, and those with a gap of over 6 eV were about 1.2 eV off. The work and the dipole are unchecked. About a fifth of the library was added after this comparison: most of its magnets, ordered alloys and semimetals, every crystal of over 24 atoms, and those with Pr, Nd or a noble gas.", "properties": {"valence offset": {"bar": "missed, with a mean error in a change of 0.92 eV, against a bar of 0.35 and 1.76 for predicting no change", "least_change_taken_as_resolved": "0.95 eV"}, "conduction offset": {"bar": "missed, with a mean error in a change of 0.70 eV, against a bar of 0.35 and 1.42 for predicting no change", "least_change_taken_as_resolved": "0.95 eV"}}}, "known_limit": "Our DFT code often warns that a k-mesh, which is shifted off Γ, lacks the crystal's symmetry. For 107 bulk crystals with that warning, the HSE06 gaps were within 0.1 eV of VASP's. Its effect on the slabs is untested.", "warnings": ["Only those faces of Ba₄Ta₂O₉ that have small cells were tried, so it may have one of lower energy.", "Nothing tests how far the two crystals would react in time, or whether this interface could be grown. Other faces, endings or oxygen contents can give very different values."], "caution": "Some of these results are doubtful; see the notes after them.", "substrate": {"formula": "Ba4Ta2O9", "space_group": "P6_3/m", "lattice_lengths_A": [6.069, 6.069, 16.417], "face": "(0001)", "cells_in_the_ending": 2, "outer_planes_before_relaxing": "Ba, O₆ at 1.8 Å, Ba₂ at 2.2 Å, Ta₂ at 2.6 Å", "on_the_relaxed_bare_face": "each element's outermost atom lies at a depth of 0.0 Å for Ba, 1.3 Å for O and 2.3 Å for Ta", "hse06_gap_eV": 5.6, "r2scan_rvv10_gap_without_spin_orbit_coupling_eV": 4.56, "spin_orbit_coupling_included": true, "bare_ionisation_energy_eV": 4.31, "bare_electron_affinity_eV": -1.3}, "film": {"formula": "PbSe", "space_group": "Fm-3m", "lattice_lengths_A": [6.145, 6.145, 6.145], "face": "(110)", "cells_in_the_ending": 1, "outer_planes_before_relaxing": "PbSe, PbSe at 2.2 Å", "on_the_relaxed_bare_face": "each element's outermost atom lies at a depth of 0.0 Å for Se and 0.1 Å for Pb", "note": "The lattice lengths are the unstrained crystal's, and the bare levels the strained film's.", "hse06_gap_eV": 0.15, "r2scan_rvv10_gap_without_spin_orbit_coupling_eV": 0.57, "spin_orbit_coupling_included": true, "bare_ionisation_energy_eV": 4.66, "bare_electron_affinity_eV": 4.5}, "fit": "5 cells of PbSe(110) on 4 of Ba₄Ta₂O₉(0001), with [001] along [11-20], in 127.6 Å² and 290 atoms; the film is strained by −1.2% and −3.2% in the plane and +2.6% along its normal", "values": {"valence_offset_eV": 2.63, "conduction_offset_eV": -2.82, "work_of_separation_J_per_m2": 0.78, "shortest_distance_across_A": 2.31, "interface_dipole_eV": 2.98, "alignment": "straddling (type I), with the lower conduction edge in PbSe and the higher valence edge in PbSe"}, "standard_errors": {}, "definitions": {"valence_offset_eV": "The film's valence edge less the substrate's.", "conduction_offset_eV": "The film's conduction edge less the substrate's.", "work_of_separation_J_per_m2": "The energy to part the interface into two relaxed slabs, with the film still strained.", "shortest_distance_across_A": "The shortest distance between an atom of the substrate and one of the film.", "interface_dipole_eV": "How far joining raises the film's levels against the substrate's, from where a common vacuum level puts them."}, "search": ["the learned potential PET-MAD, with D3's dispersion, relaxed 32 placings, and has a work of separation of 0.79 J/m² for this one", "Ba₄Ta₂O₉(0001) is made neutral by a partly filled outer plane, and ends, before relaxing and in 2 cells of its face, in Ba, O₆ at 1.8 Å, Ba₂ at 2.2 Å, Ta₂ at 2.6 Å", "PbSe ends, before relaxing and in one cell of its face, in PbSe, PbSe at 2.2 Å"], "other_endings": [], "bonding": "shortest distance across 2.31 Å (Pb–O, the film's atom first); contacts within 1.17 times their covalent radii and 0.7 Å of both atoms' shortest: Pb–O 3.9 per nm² at 2.31–2.38 Å, Se–Ba 4.7 per nm² at 3.14–3.45 Å, Pb–Ba 2.4 per nm² at 3.39–4.08 Å", "structure": {"cell_A": [[6.069, 0.0, 0.0], [0.0, 21.025, 0.0], [0.0, 0.0, 61.44]], "symbols": "Ba O O O O O O Ba Ba Ta Ta Ba O O O Ba O O O Ta Ta Ba Ba O O O O O O Ba Ba O O O O O O Ba Ba Ta Ta Ba O O O Ba O O O Ta Ta Ba Ba O O O O O O Ba Ba O O O O O O Ba Ba Ta Ta Ba O O O Ba O O O Ta Ta Ba Ba O O O O O O Ba Ba O O O O O O Ba Ba Ta Ta Ba O O O Ba O O O Ta Ta Ba Ba O O O O O O Ba Ba O O O O O O Ba Ba Ta Ta Ba O O O Ba O O O Ta Ta Ba Ba O O O O O O Ba Ba O O O O O O Ba Ba Ta Ta Ba O O O Ba O O O Ta Ta Ba Ba O O O O O O Ba Pb Se Pb Se Pb Se Pb Se Pb Se Pb Se Pb Se Pb Se Pb Se Pb Se Pb Se Pb Se Pb Se Pb Se Pb Se Pb Se Pb Se Pb Se Pb Se Pb Se Pb Se Pb Se Pb Se Pb Se Pb Se Pb Se Pb Se Pb Se Pb Se Pb Se Pb Se Pb Se Pb Se Pb Se Pb Se Pb Se Pb Se Pb Se Pb Se Pb Se Pb Se Pb Se Pb Se Pb Se Pb Se Pb Se Pb Se Pb Se Pb Se Pb Se Pb Se Pb Se Pb Se Pb Se Pb Se", "substrate_atoms": 180, "positions_from_the_learned_potential_A": [[0.04, 20.98, 6.57], [4.8, 9.13, 8.05], [2.01, 10.03, 7.89], [2.61, 7.18, 8.08], [1.55, 4.03, 8.11], [4.76, 4.54, 8.14], [5.71, 1.76, 8.06], [3.03, 1.91, 8.53], [0.04, 6.81, 8.4], [3.09, 8.76, 8.89], [6.05, 3.47, 8.91], [6.07, 0.0, 10.49], [1.6, 8.31, 10.36], [3.35, 10.29, 10.39], [4.21, 7.77, 10.39], [3.04, 5.26, 10.23], [4.61, 2.93, 10.43], [0.26, 5.0, 10.39], [1.18, 2.47, 10.42], [3.03, 8.76, 11.88], [-0.0, 3.5, 11.88], [3.03, 1.75, 12.33], [-0.0, 7.01, 12.33], [2.62, 7.12, 12.73], [4.66, 9.22, 12.73], [1.82, 9.94, 12.73], [5.65, 1.86, 12.73], [1.63, 3.97, 12.73], [4.85, 4.69, 12.73], [0.0, 0.0, 14.5], [3.03, 5.26, 14.5], [3.45, 3.39, 16.28], [1.4, 1.29, 16.28], [4.25, 0.57, 16.28], [0.42, 8.65, 16.28], [4.44, 6.55, 16.28], [1.21, 5.83, 16.28], [3.03, 8.76, 16.67], [-0.0, 3.5, 16.67], [3.03, 1.75, 17.12], [-0.0, 7.01, 17.12], [0.0, 0.0, 18.61], [4.49, 2.26, 18.61], [2.74, 0.23, 18.61], [1.87, 2.76, 18.61], [3.03, 5.26, 18.61], [1.46, 7.52, 18.61], [5.78, 5.49, 18.61], [4.9, 8.02, 18.61], [3.03, 1.75, 20.09], [-0.0, 7.01, 20.09], [3.03, 8.76, 20.54], [-0.0, 3.5, 20.54], [1.4, 1.29, 20.94], [4.25, 0.57, 20.94], [3.45, 3.39, 20.94], [4.44, 6.55, 20.94], [1.21, 5.83, 20.94], [0.42, 8.65, 20.94], [0.0, 0.0, 22.71], [3.03, 5.26, 22.71], [4.66, 9.22, 24.48], [1.82, 9.94, 24.48], [2.62, 7.12, 24.48], [1.63, 3.97, 24.48], [4.85, 4.69, 24.48], [5.65, 1.86, 24.48], [3.03, 1.75, 24.88], [-0.0, 7.01, 24.88], [3.03, 8.76, 25.33], [0.01, 3.5, 25.32], [0.0, 0.02, 26.78], [1.62, 8.17, 26.82], [3.29, 10.27, 26.82], [4.24, 7.78, 26.84], [3.05, 5.27, 26.81], [4.64, 2.98, 26.84], [0.27, 5.02, 26.82], [1.19, 2.5, 26.78], [3.05, 8.71, 28.3], [0.04, 3.51, 28.27], [3.09, 1.7, 28.76], [0.05, 7.02, 28.81], [2.79, 7.05, 29.15], [4.67, 9.36, 29.12], [1.65, 9.78, 29.05], [5.8, 1.81, 29.1], [1.7, 4.03, 29.02], [4.92, 4.63, 29.22], [3.03, 4.86, 30.92], [0.04, 10.47, 6.57], [4.8, 19.64, 8.05], [2.01, 20.55, 7.89], [2.61, 17.69, 8.08], [1.55, 14.54, 8.11], [4.76, 15.05, 8.14], [5.71, 12.27, 8.06], [3.03, 12.43, 8.53], [0.04, 17.32, 8.4], [3.09, 19.27, 8.89], [6.05, 13.98, 8.91], [6.07, 10.51, 10.49], [1.6, 18.82, 10.36], [3.35, 20.8, 10.39], [4.21, 18.28, 10.39], [3.04, 15.78, 10.23], [4.61, 13.44, 10.43], [0.26, 15.51, 10.39], [1.18, 12.98, 10.42], [3.03, 19.27, 11.88], [-0.0, 14.02, 11.88], [3.03, 12.26, 12.33], [-0.0, 17.52, 12.33], [2.62, 17.63, 12.73], [4.66, 19.73, 12.73], [1.82, 20.45, 12.73], [5.65, 12.37, 12.73], [1.63, 14.48, 12.73], [4.85, 15.2, 12.73], [-0.0, 10.51, 14.5], [3.03, 15.77, 14.5], [3.45, 13.91, 16.28], [1.4, 11.8, 16.28], [4.25, 11.08, 16.28], [0.42, 19.16, 16.28], [4.44, 17.06, 16.28], [1.21, 16.34, 16.28], [3.03, 19.27, 16.67], [-0.0, 14.02, 16.67], [3.03, 12.26, 17.12], [-0.0, 17.52, 17.12], [-0.0, 10.51, 18.61], [4.49, 12.77, 18.61], [2.74, 10.75, 18.61], [1.87, 13.27, 18.61], [3.03, 15.77, 18.61], [1.46, 18.03, 18.61], [5.78, 16.0, 18.61], [4.9, 18.53, 18.61], [3.03, 12.26, 20.09], [-0.0, 17.52, 20.09], [3.03, 19.27, 20.54], [-0.0, 14.02, 20.54], [1.4, 11.8, 20.94], [4.25, 11.08, 20.94], [3.45, 13.91, 20.94], [4.44, 17.06, 20.94], [1.21, 16.34, 20.94], [0.42, 19.16, 20.94], [-0.0, 10.51, 22.71], [3.03, 15.77, 22.71], [4.66, 19.73, 24.48], [1.82, 20.45, 24.48], [2.62, 17.63, 24.48], [1.63, 14.48, 24.48], [4.85, 15.2, 24.48], [5.65, 12.37, 24.48], [3.03, 12.26, 24.88], [-0.0, 17.52, 24.88], [3.03, 19.27, 25.31], [0.0, 14.01, 25.34], [0.01, 10.5, 26.78], [1.55, 18.78, 26.78], [3.27, 20.81, 26.81], [4.19, 18.31, 26.82], [3.04, 15.77, 26.81], [4.65, 13.5, 26.87], [0.27, 15.53, 26.86], [1.19, 13.03, 26.82], [3.0, 19.33, 28.27], [0.04, 14.05, 28.34], [3.03, 12.22, 28.77], [6.05, 17.64, 28.75], [2.64, 17.63, 29.03], [4.58, 19.85, 29.14], [1.66, 20.42, 29.11], [5.82, 12.32, 29.19], [1.68, 14.56, 29.12], [4.88, 15.18, 29.23], [2.97, 16.02, 30.83], [4.62, 10.55, 54.83], [1.56, 10.54, 54.87], [1.57, 12.64, 52.89], [4.6, 12.65, 52.86], [4.6, 10.54, 50.39], [1.58, 10.54, 50.39], [1.57, 12.64, 48.27], [4.61, 12.64, 48.27], [4.61, 10.54, 46.04], [1.57, 10.54, 46.04], [1.57, 12.64, 43.81], [4.61, 12.64, 43.81], [4.61, 10.54, 41.58], [1.57, 10.54, 41.58], [1.57, 12.64, 39.35], [4.61, 12.64, 39.35], [4.62, 10.51, 37.36], [1.6, 10.48, 37.34], [1.28, 12.66, 35.14], [4.38, 12.59, 35.24], [0.01, 10.52, 30.59], [3.13, 10.95, 31.91], [4.62, 14.75, 54.83], [1.56, 14.75, 54.87], [1.57, 16.85, 52.89], [4.6, 16.85, 52.86], [4.6, 14.75, 50.39], [1.58, 14.74, 50.39], [1.57, 16.85, 48.27], [4.61, 16.85, 48.27], [4.61, 14.74, 46.04], [1.57, 14.74, 46.04], [1.57, 16.85, 43.81], [4.61, 16.85, 43.81], [4.61, 14.74, 41.58], [1.57, 14.74, 41.58], [1.57, 16.85, 39.35], [4.61, 16.85, 39.35], [4.49, 14.83, 37.12], [1.44, 14.69, 37.12], [1.39, 16.8, 34.73], [4.42, 16.79, 34.68], [4.07, 13.39, 32.69], [1.26, 14.44, 32.95], [4.62, 18.96, 54.83], [1.56, 18.95, 54.87], [1.57, 0.03, 52.89], [4.6, 0.03, 52.86], [4.6, 18.95, 50.39], [1.58, 18.95, 50.39], [1.57, 0.03, 48.27], [4.61, 0.03, 48.27], [4.61, 18.95, 46.04], [1.57, 18.95, 46.04], [1.57, 0.03, 43.81], [4.61, 0.03, 43.81], [4.61, 18.95, 41.58], [1.57, 18.95, 41.58], [1.57, 0.03, 39.35], [4.61, 0.03, 39.35], [4.55, 18.93, 36.96], [1.55, 18.97, 37.17], [1.76, 0.24, 34.39], [4.66, 21.0, 34.8], [4.58, 18.97, 32.89], [1.4, 18.66, 32.45], [4.62, 2.14, 54.83], [1.56, 2.13, 54.87], [1.57, 4.23, 52.89], [4.6, 4.24, 52.86], [4.6, 2.13, 50.39], [1.58, 2.13, 50.39], [1.57, 4.23, 48.27], [4.61, 4.23, 48.27], [4.61, 2.13, 46.04], [1.57, 2.13, 46.04], [1.57, 4.23, 43.81], [4.61, 4.23, 43.81], [4.61, 2.13, 41.58], [1.57, 2.13, 41.58], [1.57, 4.23, 39.35], [4.61, 4.23, 39.35], [4.64, 2.11, 37.2], [1.64, 2.17, 36.93], [1.64, 4.44, 34.91], [4.71, 4.52, 34.56], [0.22, 0.26, 30.75], [2.21, 1.87, 32.05], [4.62, 6.34, 54.83], [1.56, 6.34, 54.87], [1.57, 8.44, 52.89], [4.6, 8.44, 52.86], [4.6, 6.34, 50.39], [1.58, 6.33, 50.39], [1.57, 8.44, 48.27], [4.61, 8.44, 48.27], [4.61, 6.33, 46.04], [1.57, 6.33, 46.04], [1.57, 8.44, 43.81], [4.61, 8.44, 43.81], [4.61, 6.33, 41.58], [1.57, 6.33, 41.58], [1.57, 8.44, 39.35], [4.61, 8.44, 39.35], [4.64, 6.38, 36.95], [1.61, 6.31, 37.08], [2.17, 9.41, 34.21], [4.82, 8.67, 34.97], [4.98, 6.86, 32.98], [1.65, 7.02, 32.78]], "relaxed_positions_A": [[0.04, 20.98, 6.57], [4.8, 9.13, 8.05], [2.01, 10.03, 7.89], [2.61, 7.18, 8.08], [1.55, 4.03, 8.11], [4.76, 4.54, 8.14], [5.71, 1.76, 8.06], [3.03, 1.91, 8.53], [0.04, 6.81, 8.4], [3.09, 8.76, 8.89], [6.05, 3.47, 8.91], [6.07, 0.0, 10.49], [1.6, 8.31, 10.36], [3.35, 10.29, 10.39], [4.21, 7.77, 10.39], [3.04, 5.26, 10.23], [4.61, 2.93, 10.43], [0.26, 5.0, 10.39], [1.18, 2.47, 10.42], [3.03, 8.76, 11.88], [0.0, 3.5, 11.88], [3.03, 1.75, 12.33], [0.0, 7.01, 12.33], [2.62, 7.12, 12.73], [4.66, 9.22, 12.73], [1.82, 9.94, 12.73], [5.65, 1.86, 12.73], [1.63, 3.97, 12.73], [4.85, 4.69, 12.73], [0.0, 0.0, 14.5], [3.03, 5.26, 14.5], [3.45, 3.39, 16.28], [1.4, 1.29, 16.28], [4.25, 0.57, 16.28], [0.42, 8.65, 16.28], [4.44, 6.55, 16.28], [1.21, 5.83, 16.28], [3.03, 8.76, 16.67], [0.0, 3.5, 16.67], [3.03, 1.75, 17.12], [0.0, 7.01, 17.12], [0.0, 0.0, 18.61], [4.49, 2.26, 18.61], [2.74, 0.23, 18.61], [1.87, 2.76, 18.61], [3.03, 5.26, 18.61], [1.46, 7.52, 18.61], [5.78, 5.49, 18.61], [4.9, 8.02, 18.61], [3.03, 1.75, 20.09], [0.0, 7.01, 20.09], [3.03, 8.76, 20.54], [0.0, 3.5, 20.54], [1.4, 1.29, 20.94], [4.25, 0.57, 20.94], [3.45, 3.39, 20.94], [4.44, 6.55, 20.94], [1.21, 5.83, 20.94], [0.42, 8.65, 20.94], [0.0, 0.0, 22.71], [3.03, 5.26, 22.71], [4.66, 9.22, 24.48], [1.82, 9.94, 24.48], [2.62, 7.12, 24.48], [1.63, 3.97, 24.48], [4.85, 4.69, 24.48], [5.65, 1.86, 24.48], [3.03, 1.75, 24.88], [0.0, 7.01, 24.88], [3.03, 8.76, 25.33], [0.01, 3.5, 25.32], [0.0, 0.02, 26.79], [1.63, 8.18, 26.81], [3.29, 10.27, 26.81], [4.25, 7.78, 26.82], [3.06, 5.27, 26.82], [4.65, 2.99, 26.84], [0.28, 5.02, 26.82], [1.2, 2.49, 26.77], [3.06, 8.7, 28.3], [0.06, 3.5, 28.28], [3.1, 1.69, 28.77], [0.06, 7.02, 28.82], [2.81, 7.04, 29.13], [4.69, 9.35, 29.1], [1.65, 9.77, 29.04], [5.82, 1.8, 29.09], [1.73, 4.01, 29.0], [4.94, 4.63, 29.23], [3.05, 4.8, 30.93], [0.04, 10.47, 6.57], [4.8, 19.64, 8.05], [2.01, 20.55, 7.89], [2.61, 17.69, 8.08], [1.55, 14.54, 8.11], [4.76, 15.05, 8.14], [5.71, 12.27, 8.06], [3.03, 12.43, 8.53], [0.04, 17.32, 8.4], [3.09, 19.27, 8.89], [6.05, 13.98, 8.91], [6.07, 10.51, 10.49], [1.6, 18.82, 10.36], [3.35, 20.8, 10.39], [4.21, 18.28, 10.39], [3.04, 15.78, 10.23], [4.61, 13.44, 10.43], [0.26, 15.51, 10.39], [1.18, 12.98, 10.42], [3.03, 19.27, 11.88], [0.0, 14.02, 11.88], [3.03, 12.26, 12.33], [0.0, 17.52, 12.33], [2.62, 17.63, 12.73], [4.66, 19.73, 12.73], [1.82, 20.45, 12.73], [5.65, 12.37, 12.73], [1.63, 14.48, 12.73], [4.85, 15.2, 12.73], [0.0, 10.51, 14.5], [3.03, 15.77, 14.5], [3.45, 13.91, 16.28], [1.4, 11.8, 16.28], [4.25, 11.08, 16.28], [0.42, 19.16, 16.28], [4.44, 17.06, 16.28], [1.21, 16.34, 16.28], [3.03, 19.27, 16.67], [0.0, 14.02, 16.67], [3.03, 12.26, 17.12], [0.0, 17.52, 17.12], [0.0, 10.51, 18.61], [4.49, 12.77, 18.61], [2.74, 10.75, 18.61], [1.87, 13.27, 18.61], [3.03, 15.77, 18.61], [1.46, 18.03, 18.61], [5.78, 16.0, 18.61], [4.9, 18.53, 18.61], [3.03, 12.26, 20.09], [0.0, 17.52, 20.09], [3.03, 19.27, 20.54], [0.0, 14.02, 20.54], [1.4, 11.8, 20.94], [4.25, 11.08, 20.94], [3.45, 13.91, 20.94], [4.44, 17.06, 20.94], [1.21, 16.34, 20.94], [0.42, 19.16, 20.94], [0.0, 10.51, 22.71], [3.03, 15.77, 22.71], [4.66, 19.73, 24.48], [1.82, 20.45, 24.48], [2.62, 17.63, 24.48], [1.63, 14.48, 24.48], [4.85, 15.2, 24.48], [5.65, 12.37, 24.48], [3.03, 12.26, 24.88], [0.0, 17.52, 24.88], [3.03, 19.27, 25.32], [0.0, 14.01, 25.34], [0.01, 10.5, 26.78], [1.55, 18.78, 26.78], [3.28, 20.81, 26.81], [4.2, 18.31, 26.81], [3.05, 15.76, 26.83], [4.66, 13.49, 26.87], [0.28, 15.53, 26.84], [1.2, 13.03, 26.81], [3.01, 19.33, 28.27], [0.06, 14.06, 28.34], [3.05, 12.22, 28.77], [6.07, 17.65, 28.76], [2.66, 17.62, 29.01], [4.59, 19.86, 29.12], [1.66, 20.42, 29.1], [5.83, 12.32, 29.18], [1.71, 14.57, 29.1], [4.9, 15.19, 29.21], [3.04, 16.06, 30.86], [4.56, 10.56, 54.73], [1.5, 10.56, 54.77], [1.51, 12.66, 52.79], [4.55, 12.66, 52.76], [4.55, 10.56, 50.28], [1.53, 10.56, 50.29], [1.52, 12.66, 48.17], [4.55, 12.66, 48.17], [4.55, 10.56, 45.94], [1.52, 10.56, 45.94], [1.52, 12.66, 43.71], [4.55, 12.66, 43.71], [4.55, 10.56, 41.48], [1.52, 10.56, 41.48], [1.52, 12.66, 39.25], [4.55, 12.66, 39.25], [4.58, 10.53, 37.28], [1.54, 10.5, 37.22], [1.24, 12.66, 35.05], [4.34, 12.59, 35.15], [0.04, 10.52, 30.6], [3.08, 10.85, 31.89], [4.56, 14.77, 54.73], [1.5, 14.76, 54.77], [1.51, 16.87, 52.79], [4.55, 16.87, 52.76], [4.55, 14.76, 50.28], [1.53, 14.76, 50.29], [1.52, 16.86, 48.17], [4.55, 16.86, 48.17], [4.55, 14.76, 45.94], [1.52, 14.76, 45.94], [1.52, 16.86, 43.71], [4.55, 16.86, 43.71], [4.55, 14.76, 41.48], [1.52, 14.76, 41.48], [1.52, 16.86, 39.25], [4.55, 16.86, 39.25], [4.42, 14.87, 37.02], [1.39, 14.71, 37.02], [1.29, 16.78, 34.62], [4.33, 16.79, 34.54], [4.01, 13.31, 32.58], [1.22, 14.4, 32.81], [4.56, 18.97, 54.73], [1.5, 18.97, 54.77], [1.51, 0.04, 52.79], [4.55, 0.05, 52.76], [4.55, 18.97, 50.28], [1.53, 18.97, 50.29], [1.52, 0.04, 48.17], [4.55, 0.04, 48.17], [4.55, 18.97, 45.94], [1.52, 18.97, 45.94], [1.52, 0.04, 43.71], [4.55, 0.04, 43.71], [4.55, 18.97, 41.48], [1.52, 18.97, 41.48], [1.52, 0.04, 39.25], [4.55, 0.04, 39.25], [4.52, 18.96, 36.92], [1.5, 18.97, 37.03], [1.7, 0.2, 34.47], [4.63, 21.05, 34.77], [4.45, 19.06, 32.83], [1.28, 18.65, 32.33], [4.56, 2.15, 54.73], [1.5, 2.15, 54.77], [1.51, 4.25, 52.79], [4.55, 4.25, 52.76], [4.55, 2.15, 50.28], [1.53, 2.15, 50.29], [1.52, 4.25, 48.17], [4.55, 4.25, 48.17], [4.55, 2.14, 45.94], [1.52, 2.14, 45.94], [1.52, 4.25, 43.71], [4.55, 4.25, 43.71], [4.55, 2.14, 41.48], [1.52, 2.14, 41.48], [1.52, 4.25, 39.25], [4.55, 4.25, 39.25], [4.6, 2.16, 37.08], [1.57, 2.18, 36.8], [1.58, 4.45, 34.82], [4.63, 4.46, 34.5], [0.23, 0.24, 30.78], [2.24, 1.81, 32.05], [4.56, 6.36, 54.73], [1.5, 6.35, 54.77], [1.51, 8.46, 52.79], [4.55, 8.46, 52.76], [4.55, 6.35, 50.28], [1.53, 6.35, 50.29], [1.52, 8.45, 48.17], [4.55, 8.45, 48.17], [4.55, 6.35, 45.94], [1.52, 6.35, 45.94], [1.52, 8.45, 43.71], [4.55, 8.45, 43.71], [4.55, 6.35, 41.48], [1.52, 6.35, 41.48], [1.52, 8.45, 39.25], [4.55, 8.45, 39.25], [4.6, 6.38, 36.92], [1.57, 6.35, 36.97], [2.1, 9.35, 34.22], [4.78, 8.66, 34.95], [4.89, 6.86, 32.97], [1.57, 7.02, 32.65]], "largest_force_eV_per_A": 0.067}, "notes_on_the_results": {"warnings": ["Ba₄Ta₂O₉'s bare levels, and so the dipole, are those of its partly filled plane, and may be far from a real surface's. So may the line-up, where the crystals hardly bond.", "Spin–orbit coupling may close or invert PbSe's gap, so its edges may be out by a few tenths of an eV.", "The joined cell has rearranged, moving an atom of Pb in PbSe by 3.1 Å, and another search could end elsewhere.", "The crystals have begun to react or mix, and the values include that. These atoms have lost at least half of their shortest bonds to their own crystal, and are bonded to the other: 2 Pb of PbSe (from Se to O).", "The comparison with measurements had no search of the whole zone, and took every spin–orbit shift from r²SCAN, so it doesn't test how the edges of PbSe are found here."]}, "run_times": ["structure search with the learned potential PET-MAD and D3 (290 atoms): 771 s on 16 vCPUs (AMD EPYC).", "r²SCAN+rVV10 potentials and edges of a bulk crystal in our DFT code, 2 runs (2 to 30 atoms): 4 to 9 s each on 16 vCPUs (AMD EPYC).", "HSE06 band edges of a bulk crystal in our DFT code (30 atoms): 21 s on 60 vCPUs (AMD EPYC).", "HSE06 band edges of a bulk crystal in our DFT code (2 atoms): 6 s on 16 vCPUs (AMD EPYC).", "r²SCAN+rVV10 relaxation of a slab in our DFT code, 2 runs (290 atoms): 2,747 to 3,757 s each on 60 vCPUs (AMD EPYC).", "r²SCAN+rVV10 single point of a slab in our DFT code (290 atoms): 806 s on 60 vCPUs (AMD EPYC).", "r²SCAN+rVV10 relaxation of a slab in our DFT code, 2 runs (110 to 180 atoms): 296 to 667 s each on 16 vCPUs (AMD EPYC, Intel Xeon).", "r²SCAN+rVV10 single point of a slab in our DFT code, 2 runs (110 to 180 atoms): 173 to 520 s each on 16 vCPUs (AMD EPYC, Intel Xeon).", "HSE06 band edges of Ba₄Ta₂O₉, at listed points and over the zone, in our DFT code (30 atoms): 40 s on 16 vCPUs (AMD EPYC).", "HSE06 band edges of PbSe, at listed points and over the zone, in our DFT code (2 atoms): 9 s on 16 vCPUs (Intel Xeon).", "HSE06 band edges of PbSe over the zone, without and with spin–orbit coupling, each started from r²SCAN, in our DFT code (2 atoms): 41 s on 16 vCPUs (Intel Xeon)."]}